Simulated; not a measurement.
{"title": "Diffusion of Os through NbC, as an interstitial", "series": ["Guests in NbC, between the sites", "Os in conducting carbides, between the sites"], "method": "Plane-wave PAW DFT in our DFT code, in a neutral periodic cell of the ideal crystal, of fixed size, at 0 K, with no zero-point energy or spin–orbit coupling. The learned potential PET-OMat-S 1.0 proposed starting structures, and gives none of the values. r²SCAN relaxed them with quicker settings: a 2×2×2 k-mesh, a smearing of 0.2 eV, coarser grids, larger cores for a host's late metals, and plane waves that fade out around 390 eV. r²SCAN's energies are single points at those structures, on a 5×5×5 mesh (interpolated from a coarser one) with that cutoff at 570 eV and a search for lower electronic and magnetic states, and are extrapolated from a smearing of 0.1 eV to none. PBEsol, RPBE and optB86b-vdW gave single points on the coarse mesh, with spin only where r²SCAN has moments and with those structures stretched to each one's own lattice, and take r²SCAN's correction for the mesh.", "search": "The potential found 7 forms and tried 71 paths between them. r²SCAN then made 11 relaxations, screened the saddles that could matter by single points, and made 3 climbing-image elastic bands, from bent starts. No saddle's vibrations were calculated. The search lets the guest push out a host atom that stays near, but adds no other defect to the ideal crystal. This is diffusion through the perfect lattice, while in a real film grain boundaries are often much faster.", "definitions": "The migration barrier is the highest saddle of the lowest path found on which the guest can travel without end, over the defect's lowest form. The highest saddle over the guest's own element is the solution energy plus the barrier. The guest comes from hexagonal close-packed Os. The host's formation energy takes its carbon from diamond. A relaxation volume is by how much the defect would swell a free crystal, and directions are on the conventional cell's three axes.", "known_errors": "Interstitials' barriers in compounds haven't been checked against measurements. In tests, a final mesh 1.6 times as dense moved 9 barriers by 0.01 eV on average (0.4% of their size, and 0.03 eV at most), and 21 vacancies' formation energies by 0.03 eV on average (1.4% of their size, and 0.13 eV at most). Cells of twice the size moved 14 barriers by 0.09 eV on average (3.0% of their size, and 0.39 eV at most), and 12 vacancies' formation energies by 0.07 eV on average (2.3% of their size, and 0.29 eV at most). VASP in our DFT code's place moved 7 barriers by 0.01 eV on average (0.3% of their size, and 0.02 eV at most), and 4 vacancies' formation energies by 0.01 eV on average (0.3% of their size, and 0.02 eV at most). The search can miss a lower path or form. Of 53 routes that a test searched again, twice as hard and with other potentials, 4 ended with a saddle or a resting form over 0.1 eV lower, and 2 with one that much higher, by up to 23% of the barrier. ", "host": {"name": "NbC", "structure": "rock salt", "space_group": "Fm-3m (225)", "r²SCAN lattice constants, Å": [4.482, 4.482, 4.482], "r²SCAN bulk modulus, GPa": 311, "supercell": "128 sites, at least 12.68 Å from their images", "formation energy, eV per atom": {"r²SCAN": -0.69, "PBEsol": -0.63, "RPBE": -0.61, "optB86b-vdW": -0.65}, "r²SCAN mean Bader charges, e": {"Nb": 1.85, "C": -1.85}, "r²SCAN chemical potentials, in eV from the pure elements'": {"Nb-rich (where C vacancies cost nothing)": {"Nb": -1.32, "C": -0.06}, "C-rich": {"Nb": -1.38, "C": 0.0}}}, "values": {"migration barrier, eV": {"r²SCAN": 1.25, "PBEsol": 1.16, "RPBE": 1.23, "optB86b-vdW": 1.17}, "solution energy, eV": {"r²SCAN": 8.73, "PBEsol": 9.12, "RPBE": 8.55, "optB86b-vdW": 8.92}, "highest saddle over the guest's own element, eV": {"r²SCAN": 9.98, "PBEsol": 10.28, "RPBE": 9.78, "optB86b-vdW": 10.1}, "directions": "That barrier is for travel in all three dimensions.", "agreement": "r²SCAN, PBEsol, RPBE and optB86b-vdW put the migration barrier from 1.16 to 1.25 eV, a spread of 7% of r²SCAN's value."}, "rates": {"about": "Each is log₁₀ of a rate in s⁻¹, as ν exp(−E/kT) with that functional's energy. ν is 3.1 THz, the frequency in a sine-shaped well of the limiting hop's r²SCAN height, length and mass. That leaves out the entropy and the number of equivalent hops, which can add two or more decades, and an error of 0.1 eV is 0.75 decades at 400 °C.", "one interstitial's passages over the highest saddle": {"100 °C": {"r²SCAN": -4.4, "PBEsol": -3.2, "RPBE": -4.1, "optB86b-vdW": -3.4}, "400 °C": {"r²SCAN": 3.1, "PBEsol": 3.8, "RPBE": 3.3, "optB86b-vdW": 3.7}, "800 °C": {"r²SCAN": 6.6, "PBEsol": 7.0, "RPBE": 6.7, "optB86b-vdW": 7.0}}}, "the lowest form, in r²SCAN": {"form": "The guest lies off the sites, 1.37 Å from the nearest. Empty or shared site: Nb (1.4 Å from the guest). An atom of Nb (2.2 Å from the guest) lies off the sites, 2.03 Å from an atom of C.", "guest's nearest atoms' distances, Å": {"C": [1.97, 1.97, 1.97, 2.49], "Nb": [2.23, 2.53, 2.53, 2.53]}, "guest's Bader charge, e": 0.11, "guest's Bader volume, Å³": 13.5, "guest's moment, μB": 0.0, "relaxation volume, Å³": 25.6, "atoms around the guest (x y z from it, Å)": "C -1.64 0.77 0.77; C 0.77 0.77 -1.64; C 0.77 -1.64 0.77; Nb 1.29 1.29 1.29; C -1.44 -1.44 -1.44; Nb -1.66 -1.67 0.93; Nb -1.66 0.93 -1.67; Nb 0.93 -1.67 -1.67; C 0.82 0.82 3.21; C 0.82 3.21 0.82; C 3.21 0.82 0.82; Nb -1.47 3.04 0.79; Nb -1.47 0.79 3.04; Nb 0.79 3.04 -1.47; Nb 0.79 -1.47 3.05; Nb 3.05 0.79 -1.47; Nb 3.05 -1.47 0.79"}, "the highest saddle, in r²SCAN": {"on a hop in which": "the guest moves 1.58 Å and an atom of Nb moves 1.0 Å", "guest's nearest atoms' distances, Å": {"C": [1.93, 1.93, 2.43, 2.43], "Nb": [2.16, 2.46]}, "guest's Bader charge, e": -0.01, "guest's Bader volume, Å³": 13.9, "guest's moment, μB": 0.0, "relaxation volume, Å³": 24.4, "atoms around the guest (x y z from it, Å)": "C 1.72 0.86 0.00; C -0.86 -1.73 0.00; Nb -1.53 1.53 0.00; C -0.85 0.85 2.11; C -0.85 0.85 -2.11; Nb 1.74 -1.74 0.00; Nb 1.49 0.80 2.22; Nb -0.80 -1.49 -2.22; Nb -0.80 -1.48 2.23; Nb 1.48 0.80 -2.23; C 1.49 -1.49 2.25; C 1.49 -1.49 -2.25; Nb -3.10 -1.46 0.01; Nb 1.46 3.10 -0.01; C -3.36 0.75 0.00; C -0.75 3.36 0.00"}, "path": {"about": "Energies here are r²SCAN's with the quicker settings, over form A, which is the lowest with the final ones. These hops can be repeated without end, and each round advances the guest by 1.58 Å along [0 1 -1] on average.", "forms": {"A": {"energy, eV": 0.0, "form": "The guest lies off the sites, 1.37 Å from the nearest. Empty or shared site: Nb (1.4 Å from the guest). An atom of Nb (2.2 Å from the guest) lies off the sites, 2.03 Å from an atom of C."}}, "hops": [{"from": "A", "to": "A", "in which": "the guest moves 1.58 Å and an atom of Nb moves 1.0 Å"}, {"from": "A", "to": "A", "in which": "the guest moves 0.94 Å", "top, eV": 0.24}]}, "notes_on_the_results": {"doubts": ["In PBEsol and RPBE, unlike r²SCAN, this ideal crystal would gain by forming vacancies or its elements at any chemical potentials, so they have no values at the limits. In PBEsol that may come only from a slight distortion of the perfect supercell."]}, "run_times": ["r²SCAN relaxation of the perfect supercell, in our DFT code (128 atoms): 99 s on 16 vCPUs (AMD EPYC).", "r²SCAN single points at the full cutoff, on the fine mesh with a search for lower electronic states, and on the coarse mesh, in our DFT code, 3 runs (128 to 129 atoms): 36 to 39 s each on one H100.", "single points in PBEsol, RPBE, optB86b-vdW, in our DFT code, 2 runs (128 to 129 atoms): 15 to 16 s each on one H100.", "relaxations of a reference crystal or molecule in each functional, in our DFT code, 8 runs (1 to 8 atoms): 7 to 20 s each on 8 vCPUs (AMD EPYC, AMD EPYC 9755).", "a search for forms and paths with the learned potential PET-OMat-S 1.0, which only proposes structures (129 atoms): 1,881 s on 8 vCPUs (AMD EPYC).", "a stretch of the search for the lowest path, which is many r²SCAN relaxations and elastic bands, in our DFT code (129 atoms): 157 s on one H100."]}